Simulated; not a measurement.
{"material": "Fm-3m BaF₂(111) on P6₃/mmc BaAgSb(0001)", "family": "junctions of semiconductors and insulators", "design": {"substrate": "BaAgSb", "film": "BaF2", "fit": 1}, "method": "One abrupt interface between two stoichiometric slabs in vacuum, at 0 K, with the film strained to the substrate. Indices are on the axes of each space group's standard setting. Each crystal was relaxed beforehand in r²SCAN+rVV10 in VASP. The learned potential PET-MAD ranked its faces and endings, and with D3 chose the arrangement, and but for magnetic metals and some other magnets set the film's thinning and inner displacements and each slab's far face, which DFT holds as they are. r²SCAN+rVV10 in our DFT code (PAW, 480 eV, dipole correction) relaxed up to 6 Å on each side of the interface, and the same atoms of each slab alone, for up to three pairs of endings. The values are those of the pair with the highest work of separation less the cost of its two cuts, which is the potential's less what the bare slabs gain in DFT. Band edges are those of the unstrained bulk crystals in HSE06, plus any spin–orbit shift from r²SCAN in VASP, lined up by the atoms' potentials in each slab's middle, and followed to the interface along any field there.", "check_against_measurements": {"summary": "The valence offsets were compared with published measurements on 103 pairs, whatever face was measured, and the conduction offsets on 40, many of them derived from measured gaps. They were 0.91 and 0.93 eV off (root mean square). Half of the valence offsets were within 0.38 eV, but 19 missed by over 1 eV, and the worst by 3.9 eV. Sorted afterwards, those with a face that is said to be made neutral by a partly filled plane, or with a warning of a field, did no better than predicting no change, and those with a gap of over 6 eV were about 1.2 eV off. The work and the dipole are unchecked. About a fifth of the library was added after this comparison: most of its magnets, ordered alloys and semimetals, every crystal of over 24 atoms, and those with Pr, Nd or a noble gas.", "properties": {"valence offset": {"bar": "missed, with a mean error in a change of 0.92 eV, against a bar of 0.35 and 1.76 for predicting no change", "least_change_taken_as_resolved": "0.95 eV"}, "conduction offset": {"bar": "missed, with a mean error in a change of 0.70 eV, against a bar of 0.35 and 1.42 for predicting no change", "least_change_taken_as_resolved": "0.95 eV"}}}, "known_limit": "Our DFT code often warns that a k-mesh, which is shifted off Γ, lacks the crystal's symmetry. For 107 bulk crystals with that warning, the HSE06 gaps were within 0.1 eV of VASP's. Its effect on the slabs is untested.", "warnings": ["Nothing tests how far the two crystals would react in time, or whether this interface could be grown. Other faces, endings or oxygen contents can give very different values."], "caution": "Some of these results are doubtful; see the notes after them.", "substrate": {"formula": "BaAgSb", "space_group": "P6_3/mmc", "lattice_lengths_A": [4.844, 4.844, 9.208], "face": "(0001)", "cells_in_the_ending": 2, "outer_planes_before_relaxing": "Ba, Ag₂Sb₂ at 2.3 Å", "on_the_relaxed_bare_face": "each element's outermost atom lies at a depth of 0.0 Å for Ba, 1.7 Å for Sb and 1.8 Å for Ag", "hse06_gap_eV": 0.35, "r2scan_rvv10_gap_without_spin_orbit_coupling_eV": 0.26, "spin_orbit_coupling_included": true, "bare_ionisation_energy_eV": 1.09, "bare_electron_affinity_eV": 0.74}, "film": {"formula": "BaF2", "space_group": "Fm-3m", "lattice_lengths_A": [6.155, 6.155, 6.155], "face": "(111)", "cells_in_the_ending": 1, "outer_planes_before_relaxing": "F, Ba at 0.9 Å, F at 1.8 Å", "on_the_relaxed_bare_face": "each element's outermost atom lies at a depth of 0.0 Å for F and 0.9 Å for Ba", "note": "The lattice lengths are the unstrained crystal's, and the bare levels the strained film's.", "hse06_gap_eV": 8.84, "r2scan_rvv10_gap_without_spin_orbit_coupling_eV": 7.31, "spin_orbit_coupling_included": true, "bare_ionisation_energy_eV": 9.32, "bare_electron_affinity_eV": 0.48}, "fit": "8 cells of BaF₂(111) on 6 of BaAgSb(0001), with [10-1] along [01-10], in 121.9 Å² and 234 atoms; the film is strained by −3.6% and −3.6% in the plane and +3.4% along its normal", "values": {"valence_offset_eV": -8.06, "conduction_offset_eV": 0.42, "work_of_separation_J_per_m2": 0.3, "shortest_distance_across_A": 2.67, "interface_dipole_eV": 0.16, "alignment": "straddling (type I), with the lower conduction edge in BaAgSb and the higher valence edge in BaAgSb"}, "standard_errors": {}, "definitions": {"valence_offset_eV": "The film's valence edge less the substrate's.", "conduction_offset_eV": "The film's conduction edge less the substrate's.", "work_of_separation_J_per_m2": "The energy to part the interface into two relaxed slabs, with the film still strained.", "shortest_distance_across_A": "The shortest distance between an atom of the substrate and one of the film.", "interface_dipole_eV": "How far joining raises the film's levels against the substrate's, from where a common vacuum level puts them."}, "search": ["the learned potential PET-MAD, with D3's dispersion, relaxed 32 placings, and has a work of separation of 0.51 J/m² for this one", "BaAgSb(0001) is made neutral by a partly filled outer plane, and ends, before relaxing and in 2 cells of its face, in Ba, Ag₂Sb₂ at 2.3 Å", "BaF₂ ends, before relaxing and in one cell of its face, in F, Ba at 0.9 Å, F at 1.8 Å"], "other_endings": [], "bonding": "shortest distance across 2.67 Å (F–Ba, the film's atom first); contacts within 1.17 times their covalent radii and 0.7 Å of both atoms' shortest: F–Ba 3.3 per nm² at 2.67–2.89 Å", "structure": {"cell_A": [[-7.266, -4.195, 0.0], [7.266, -12.585, 0.0], [0.0, 0.0, 60.48]], "symbols": "Ba Ag Sb Ag Sb Ba Ba Ag Sb Ag Sb Ba Ba Ag Sb Ag Sb Ba Ba Ag Sb Ag Sb Ba Ba Ag Sb Ag Sb Ba Ba Ag Sb Ag Sb Ba Ba Ag Sb Ag Sb Ba Ba Ag Sb Ag Sb Ba Ba Ag Sb Ag Sb Ba Ba Ag Sb Ag Sb Ba Ba Ag Sb Ag Sb Ba Ba Ag Sb Ag Sb Ba Ba Ag Sb Ag Sb Ba Ba Ag Sb Ag Sb Ba Ba Ag Sb Ag Sb Ba F Ba F F Ba F F Ba F F Ba F F Ba F F Ba F F Ba F F Ba F F Ba F F Ba F F Ba F F Ba F F Ba F F Ba F F Ba F F Ba F F Ba F F Ba F F Ba F F Ba F F Ba F F Ba F F Ba F F Ba F F Ba F F Ba F F Ba F F Ba F F Ba F F Ba F F Ba F F Ba F F Ba F F Ba F F Ba F F Ba F F Ba F F Ba F F Ba F F Ba F F Ba F F Ba F F Ba F F Ba F F Ba F F Ba F F Ba F F Ba F", "substrate_atoms": 90, "positions_from_the_learned_potential_A": [[4.73, -8.46, 7.71], [2.38, -7.02, 9.78], [0.01, -5.59, 9.74], [0.06, -11.15, 9.54], [-2.42, -9.79, 9.5], [-2.4, -12.57, 11.96], [-0.03, -8.4, 11.91], [-0.0, -5.59, 14.25], [2.42, -6.99, 14.25], [-2.42, -9.79, 14.25], [-0.0, -11.19, 14.25], [4.84, -8.39, 16.55], [-0.0, -8.39, 16.55], [2.42, -6.99, 18.85], [-0.0, -5.59, 18.85], [-0.0, -11.19, 18.85], [-2.42, -9.79, 18.85], [4.84, -8.39, 21.15], [-0.0, -8.39, 21.15], [-0.0, -5.59, 23.45], [2.42, -6.99, 23.45], [-2.42, -9.79, 23.45], [-0.0, -11.19, 23.45], [4.82, -8.41, 25.82], [0.01, -8.36, 25.77], [2.47, -6.97, 28.15], [-0.02, -5.6, 28.19], [-0.05, -11.21, 27.91], [-2.42, -9.79, 28.01], [-0.02, -8.48, 30.04], [2.3, -4.26, 7.71], [-0.05, -2.82, 9.78], [4.85, -13.98, 9.74], [-2.36, -6.95, 9.54], [-4.84, -5.59, 9.5], [-4.82, -8.38, 11.96], [-2.45, -4.21, 11.91], [-2.42, -1.4, 14.25], [-0.0, -2.8, 14.25], [-4.84, -5.59, 14.25], [-2.42, -6.99, 14.25], [2.42, -4.2, 16.55], [-2.42, -4.2, 16.55], [-0.0, -2.8, 18.85], [-2.42, -1.4, 18.85], [-2.42, -6.99, 18.85], [-4.84, -5.59, 18.85], [2.42, -4.2, 21.15], [-2.42, -4.2, 21.15], [-2.42, -1.4, 23.45], [-0.0, -2.8, 23.45], [-4.84, -5.59, 23.45], [-2.42, -6.99, 23.45], [2.37, -4.23, 25.85], [-2.39, -4.17, 25.82], [0.05, -2.79, 28.3], [-2.42, -1.41, 28.39], [-2.47, -7.02, 27.98], [-4.86, -5.6, 27.86], [-2.62, -4.34, 30.16], [7.15, -12.65, 7.71], [4.8, -11.21, 9.78], [2.43, -9.78, 9.74], [2.49, -15.34, 9.54], [0.0, -13.98, 9.5], [0.02, -16.77, 11.96], [2.39, -12.6, 11.91], [2.42, -9.79, 14.25], [4.84, -11.19, 14.25], [-0.0, -13.98, 14.25], [2.42, -15.38, 14.25], [0.0, 0.0, 16.55], [2.42, -12.59, 16.55], [4.84, -11.19, 18.85], [2.42, -9.79, 18.85], [2.42, -15.38, 18.85], [-0.0, -13.98, 18.85], [0.0, 0.0, 21.15], [2.42, -12.59, 21.15], [2.42, -9.79, 23.45], [4.84, -11.19, 23.45], [-0.0, -13.98, 23.45], [2.42, -15.38, 23.45], [-0.06, -0.04, 25.87], [2.46, -12.6, 25.78], [4.89, -11.17, 28.18], [2.42, -9.79, 27.96], [-4.88, -2.82, 28.02], [0.0, -13.99, 27.98], [2.29, -12.55, 30.04], [4.99, -9.74, 52.77], [2.56, -9.74, 51.83], [3.78, -7.64, 50.84], [2.57, -9.73, 49.15], [3.77, -7.64, 48.16], [4.99, -9.73, 47.18], [3.78, -7.64, 45.45], [4.99, -9.73, 44.48], [2.57, -9.73, 43.51], [4.99, -9.73, 41.78], [2.57, -9.73, 40.81], [3.78, -7.63, 39.83], [2.56, -9.73, 38.11], [3.79, -7.66, 37.21], [4.99, -9.75, 36.07], [3.8, -7.68, 34.43], [4.98, -9.73, 33.42], [2.29, -9.81, 32.3], [-2.28, -9.74, 52.77], [2.56, -5.54, 51.83], [-3.49, -7.64, 50.84], [2.57, -5.54, 49.15], [-3.49, -7.64, 48.16], [-2.28, -9.73, 47.18], [-3.49, -7.64, 45.45], [-2.28, -9.73, 44.48], [2.57, -5.54, 43.51], [-2.28, -9.73, 41.78], [2.57, -5.54, 40.81], [-3.49, -7.63, 39.83], [2.56, -5.54, 38.11], [-3.52, -7.65, 37.2], [-2.31, -9.74, 36.12], [-3.54, -7.64, 34.37], [-2.32, -9.77, 33.51], [2.56, -5.58, 32.51], [1.36, -11.83, 52.77], [-1.07, -11.83, 51.83], [0.14, -9.74, 50.84], [-1.07, -11.83, 49.15], [0.14, -9.73, 48.16], [1.35, -11.83, 47.18], [0.14, -9.73, 45.45], [1.35, -11.83, 44.48], [-1.07, -11.83, 43.51], [1.35, -11.83, 41.78], [-1.07, -11.83, 40.81], [0.14, -9.73, 39.83], [-1.07, -11.83, 38.11], [0.12, -9.72, 37.23], [1.35, -11.83, 36.22], [0.1, -9.67, 34.49], [1.27, -11.8, 33.7], [-1.02, -11.79, 32.48], [1.36, -7.64, 52.77], [-1.07, -7.64, 51.83], [0.14, -5.54, 50.84], [-1.07, -7.63, 49.15], [0.14, -5.54, 48.16], [1.35, -7.63, 47.18], [0.14, -5.54, 45.45], [1.35, -7.63, 44.48], [-1.07, -7.63, 43.51], [1.35, -7.64, 41.78], [-1.07, -7.63, 40.81], [0.14, -5.54, 39.83], [-1.07, -7.64, 38.11], [0.16, -5.51, 37.21], [1.36, -7.62, 36.16], [0.19, -5.48, 34.38], [1.4, -7.62, 33.61], [-0.99, -7.69, 32.33], [1.36, -3.44, 52.77], [-1.07, -3.44, 51.83], [0.14, -1.35, 50.84], [-1.07, -3.44, 49.15], [0.14, -1.34, 48.16], [1.35, -3.44, 47.18], [0.14, -1.34, 45.45], [1.35, -3.44, 44.48], [-1.07, -3.44, 43.51], [1.35, -3.44, 41.78], [-1.07, -3.44, 40.81], [0.14, -1.34, 39.83], [-1.07, -3.44, 38.11], [0.15, -1.36, 37.15], [1.35, -3.42, 36.02], [0.19, -1.38, 34.26], [1.37, -3.43, 33.26], [-1.22, -3.57, 32.29], [-5.91, -3.44, 52.77], [6.2, -11.83, 51.83], [0.14, -13.93, 50.84], [6.2, -11.83, 49.15], [0.14, -13.93, 48.16], [-5.91, -3.44, 47.18], [0.14, -13.93, 45.45], [-5.91, -3.44, 44.48], [6.2, -11.83, 43.51], [-5.91, -3.44, 41.78], [6.2, -11.83, 40.81], [0.14, -13.93, 39.83], [6.2, -11.83, 38.11], [0.13, -13.95, 37.2], [-5.91, -3.46, 36.07], [0.13, -13.95, 34.42], [-5.9, -3.43, 33.44], [6.2, -11.8, 32.52], [-2.28, -5.54, 52.77], [-4.7, -5.54, 51.83], [-3.49, -3.44, 50.84], [-4.7, -5.54, 49.15], [-3.49, -3.44, 48.16], [-2.28, -5.54, 47.18], [-3.49, -3.44, 45.45], [-2.28, -5.54, 44.48], [-4.7, -5.54, 43.51], [-2.28, -5.54, 41.78], [-4.7, -5.54, 40.81], [-3.49, -3.44, 39.83], [-4.7, -5.54, 38.11], [-3.5, -3.41, 37.19], [-2.27, -5.55, 36.2], [-3.46, -3.42, 34.38], [-2.25, -5.58, 33.69], [-4.39, -5.34, 32.23], [-2.28, -1.35, 52.77], [2.56, -13.93, 51.83], [3.78, -11.83, 50.84], [2.57, -13.93, 49.15], [3.77, -11.83, 48.16], [-2.28, -1.34, 47.18], [3.78, -11.83, 45.45], [-2.28, -1.34, 44.48], [2.57, -13.93, 43.51], [-2.28, -1.34, 41.78], [2.57, -13.93, 40.81], [3.78, -11.83, 39.83], [2.56, -13.93, 38.11], [3.79, -11.83, 37.19], [-2.25, -1.33, 36.05], [3.76, -11.84, 34.37], [-2.25, -1.31, 33.4], [2.53, -13.82, 32.3]], "relaxed_positions_A": [[4.73, -8.46, 7.71], [2.38, -7.02, 9.78], [0.01, -5.59, 9.74], [0.06, -11.15, 9.54], [-2.42, -9.79, 9.5], [-2.4, -12.57, 11.96], [-0.03, -8.4, 11.91], [0.0, -5.59, 14.25], [2.42, -6.99, 14.25], [-2.42, -9.79, 14.25], [0.0, -11.19, 14.25], [4.84, -8.39, 16.55], [0.0, -8.39, 16.55], [2.42, -6.99, 18.85], [0.0, -5.59, 18.85], [0.0, -11.19, 18.85], [-2.42, -9.79, 18.85], [4.84, -8.39, 21.15], [0.0, -8.39, 21.15], [0.0, -5.59, 23.45], [2.42, -6.99, 23.45], [-2.42, -9.79, 23.45], [0.0, -11.19, 23.45], [4.83, -8.39, 25.8], [-0.01, -8.38, 25.75], [2.45, -6.98, 28.18], [0.01, -5.57, 28.3], [-0.06, -11.22, 27.94], [-2.46, -9.8, 28.12], [-0.03, -8.49, 29.95], [2.3, -4.26, 7.71], [-0.05, -2.82, 9.78], [4.85, -13.98, 9.74], [-2.36, -6.95, 9.54], [-4.84, -5.59, 9.5], [-4.82, -8.38, 11.96], [-2.45, -4.21, 11.91], [-2.42, -1.4, 14.25], [0.0, -2.8, 14.25], [-4.84, -5.59, 14.25], [-2.42, -6.99, 14.25], [2.42, -4.2, 16.55], [-2.42, -4.2, 16.55], [0.0, -2.8, 18.85], [-2.42, -1.4, 18.85], [-2.42, -6.99, 18.85], [-4.84, -5.59, 18.85], [2.42, -4.2, 21.15], [-2.42, -4.2, 21.15], [-2.42, -1.4, 23.45], [0.0, -2.8, 23.45], [-4.84, -5.59, 23.45], [-2.42, -6.99, 23.45], [2.39, -4.23, 25.82], [-2.42, -4.2, 25.76], [0.01, -2.79, 28.24], [-2.41, -1.4, 28.24], [-2.48, -7.02, 28.02], [-4.91, -5.64, 27.95], [-2.65, -4.27, 29.99], [7.15, -12.65, 7.71], [4.8, -11.21, 9.78], [2.43, -9.78, 9.74], [2.49, -15.34, 9.54], [0.0, -13.98, 9.5], [0.02, -16.77, 11.96], [2.39, -12.6, 11.91], [2.42, -9.79, 14.25], [4.84, -11.19, 14.25], [0.0, -13.98, 14.25], [2.42, -15.38, 14.25], [0.0, 0.0, 16.55], [2.42, -12.59, 16.55], [4.84, -11.19, 18.85], [2.42, -9.79, 18.85], [2.42, -15.38, 18.85], [0.0, -13.98, 18.85], [0.0, 0.0, 21.15], [2.42, -12.59, 21.15], [2.42, -9.79, 23.45], [4.84, -11.19, 23.45], [0.0, -13.98, 23.45], [2.42, -15.38, 23.45], [-0.04, -0.02, 25.81], [2.43, -12.59, 25.73], [4.86, -11.17, 28.15], [2.44, -9.78, 28.02], [-4.92, -2.84, 27.97], [-0.03, -14.01, 28.07], [2.34, -12.61, 29.91], [5.03, -9.72, 52.58], [2.6, -9.72, 51.65], [3.81, -7.62, 50.65], [2.6, -9.71, 48.96], [3.81, -7.62, 47.97], [5.02, -9.71, 46.99], [3.81, -7.62, 45.26], [5.02, -9.71, 44.29], [2.6, -9.71, 43.32], [5.02, -9.72, 41.59], [2.6, -9.71, 40.62], [3.81, -7.62, 39.65], [2.6, -9.72, 37.92], [3.83, -7.63, 36.95], [5.02, -9.72, 35.91], [3.86, -7.67, 34.26], [5.01, -9.7, 33.04], [2.43, -9.74, 32.36], [-2.24, -9.72, 52.58], [2.6, -5.52, 51.65], [-3.45, -7.62, 50.65], [2.6, -5.52, 48.96], [-3.45, -7.62, 47.97], [-2.24, -9.71, 46.99], [-3.45, -7.62, 45.26], [-2.24, -9.71, 44.29], [2.6, -5.52, 43.32], [-2.24, -9.72, 41.59], [2.6, -5.52, 40.62], [-3.45, -7.62, 39.65], [2.6, -5.52, 37.92], [-3.49, -7.63, 36.93], [-2.27, -9.71, 35.92], [-3.63, -7.6, 34.1], [-2.3, -9.73, 33.25], [2.6, -5.59, 32.34], [1.39, -11.81, 52.58], [-1.03, -11.82, 51.65], [0.18, -9.72, 50.65], [-1.03, -11.81, 48.96], [0.18, -9.71, 47.97], [1.39, -11.81, 46.99], [0.18, -9.72, 45.26], [1.39, -11.81, 44.29], [-1.03, -11.81, 43.32], [1.39, -11.81, 41.59], [-1.03, -11.81, 40.62], [0.18, -9.71, 39.65], [-1.03, -11.81, 37.92], [0.15, -9.69, 36.99], [1.38, -11.81, 36.06], [0.13, -9.64, 34.34], [1.34, -11.77, 33.51], [-0.95, -11.74, 32.42], [1.39, -7.62, 52.58], [-1.03, -7.62, 51.65], [0.18, -5.52, 50.65], [-1.03, -7.62, 48.96], [0.18, -5.52, 47.97], [1.39, -7.62, 46.99], [0.18, -5.52, 45.26], [1.39, -7.62, 44.29], [-1.03, -7.62, 43.32], [1.39, -7.62, 41.59], [-1.03, -7.62, 40.62], [0.18, -5.52, 39.65], [-1.03, -7.62, 37.92], [0.21, -5.48, 36.95], [1.4, -7.6, 36.0], [0.28, -5.35, 34.17], [1.44, -7.56, 33.42], [-0.96, -7.66, 32.33], [1.39, -3.42, 52.58], [-1.03, -3.43, 51.65], [0.18, -1.33, 50.65], [-1.03, -3.42, 48.96], [0.18, -1.32, 47.97], [1.39, -3.42, 46.99], [0.18, -1.33, 45.26], [1.39, -3.42, 44.29], [-1.03, -3.42, 43.32], [1.39, -3.42, 41.59], [-1.03, -3.42, 40.62], [0.18, -1.32, 39.65], [-1.03, -3.42, 37.92], [0.2, -1.35, 36.88], [1.39, -3.41, 36.1], [0.33, -1.49, 34.0], [1.43, -3.37, 32.44], [-1.22, -3.53, 32.18], [-5.87, -3.42, 52.58], [6.23, -11.82, 51.65], [0.18, -13.91, 50.65], [6.24, -11.81, 48.96], [0.18, -13.91, 47.97], [-5.87, -3.42, 46.99], [0.18, -13.91, 45.26], [-5.87, -3.42, 44.29], [6.24, -11.81, 43.32], [-5.88, -3.42, 41.59], [6.24, -11.81, 40.62], [0.18, -13.91, 39.65], [6.24, -11.81, 37.92], [0.16, -13.94, 36.93], [-5.88, -3.44, 35.88], [0.16, -13.94, 34.23], [-5.86, -3.44, 33.19], [6.25, -11.84, 32.48], [-2.24, -5.52, 52.58], [-4.66, -5.52, 51.65], [-3.45, -3.42, 50.65], [-4.66, -5.52, 48.96], [-3.45, -3.42, 47.97], [-2.24, -5.52, 46.99], [-3.45, -3.42, 45.26], [-2.24, -5.52, 44.29], [-4.66, -5.52, 43.32], [-2.24, -5.52, 41.59], [-4.66, -5.52, 40.62], [-3.45, -3.42, 39.65], [-4.66, -5.52, 37.92], [-3.46, -3.41, 36.96], [-2.24, -5.54, 36.02], [-3.44, -3.43, 34.26], [-2.18, -5.58, 33.48], [-4.34, -5.31, 32.09], [-2.24, -1.33, 52.58], [2.6, -13.91, 51.65], [3.81, -11.81, 50.65], [2.6, -13.91, 48.96], [3.81, -11.81, 47.97], [-2.24, -1.32, 46.99], [3.81, -11.81, 45.26], [-2.24, -1.32, 44.29], [2.6, -13.91, 43.32], [-2.24, -1.33, 41.59], [2.6, -13.91, 40.62], [3.81, -11.81, 39.65], [2.6, -13.91, 37.92], [3.84, -11.8, 36.94], [-2.22, -1.33, 35.91], [3.83, -11.8, 34.23], [-2.19, -1.33, 33.25], [2.59, -13.8, 32.29]], "largest_force_eV_per_A": 0.067}, "notes_on_the_results": {"warnings": ["BaAgSb's bare levels, and so the dipole, are those of its partly filled plane, and may be far from a real surface's. So may the line-up, where the crystals hardly bond.", "In the slab of BaF₂, the elements' potentials have shifted from the bulk's by amounts that differ by 0.33 eV, and their mean places its edges."]}, "run_times": ["structure search with the learned potential PET-MAD and D3 (234 atoms): 281 s on 16 vCPUs (AMD EPYC).", "r²SCAN+rVV10 potentials and edges of a bulk crystal in our DFT code, 2 runs (3 to 6 atoms): 6 to 10 s each on 16 vCPUs (AMD EPYC).", "HSE06 band edges of a bulk crystal in our DFT code, 2 runs (3 to 6 atoms): 6 to 11 s each on 16 vCPUs (AMD EPYC).", "r²SCAN+rVV10 relaxation of a slab in our DFT code, 3 runs (90 to 234 atoms): 68 to 2,761 s each on 16 vCPUs (AMD EPYC, Intel Xeon).", "r²SCAN+rVV10 single point of a slab in our DFT code (234 atoms): 354 s on 60 vCPUs (Intel Xeon).", "r²SCAN+rVV10 single point of a slab in our DFT code, 2 runs (90 to 144 atoms): 109 to 156 s each on 16 vCPUs (AMD EPYC)."]}